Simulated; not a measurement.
{"material": "P-3m1 BaMg₂Sb₂(0001) on P2₁2₁2₁ BaSiO₃(001)", "family": "junctions of semiconductors and insulators", "design": {"substrate": "BaSiO3", "film": "BaMg2Sb2", "fit": 1}, "method": "One abrupt interface between two stoichiometric slabs in vacuum, at 0 K, with the film strained to the substrate. Indices are on the axes of each space group's standard setting. Each crystal was relaxed beforehand in r²SCAN+rVV10 in VASP. The learned potential PET-MAD ranked its faces and endings, and with D3 chose the arrangement, and but for magnetic metals and some other magnets set the film's thinning and inner displacements and each slab's far face, which DFT holds as they are. r²SCAN+rVV10 in our DFT code (PAW, 480 eV, dipole correction) relaxed up to 6 Å on each side of the interface, and the same atoms of each slab alone, for up to three pairs of endings. The values are those of the pair with the highest work of separation less the cost of its two cuts, which is the potential's less what the bare slabs gain in DFT. Band edges are those of the unstrained bulk crystals in HSE06, plus any spin–orbit shift from r²SCAN in VASP, lined up by the atoms' potentials in each slab's middle, and followed to the interface along any field there.", "check_against_measurements": {"summary": "The valence offsets were compared with published measurements on 103 pairs, whatever face was measured, and the conduction offsets on 40, many of them derived from measured gaps. They were 0.91 and 0.93 eV off (root mean square). Half of the valence offsets were within 0.38 eV, but 19 missed by over 1 eV, and the worst by 3.9 eV. Sorted afterwards, those with a face that is said to be made neutral by a partly filled plane, or with a warning of a field, did no better than predicting no change, and those with a gap of over 6 eV were about 1.2 eV off. The work and the dipole are unchecked. About a fifth of the library was added after this comparison: most of its magnets, ordered alloys and semimetals, every crystal of over 24 atoms, and those with Pr, Nd or a noble gas.", "properties": {"valence offset": {"bar": "missed, with a mean error in a change of 0.92 eV, against a bar of 0.35 and 1.76 for predicting no change", "least_change_taken_as_resolved": "0.95 eV"}, "conduction offset": {"bar": "missed, with a mean error in a change of 0.70 eV, against a bar of 0.35 and 1.42 for predicting no change", "least_change_taken_as_resolved": "0.95 eV"}}}, "warnings": ["Nothing tests how far the two crystals would react in time, or whether this interface could be grown. Other faces, endings or oxygen contents can give very different values."], "caution": "Some of these results are doubtful; see the notes after them.", "substrate": {"formula": "BaSiO3", "space_group": "P2_12_12_1", "lattice_lengths_A": [4.569, 5.577, 12.419], "face": "(001)", "cells_in_the_ending": 1, "outer_planes_before_relaxing": "O, Ba at 0.3 Å, SiO at 1.0 Å, O at 1.5 Å", "on_the_relaxed_bare_face": "each element's outermost atom lies at a depth of 0.0 Å for O, 0.3 Å for Ba and 1.1 Å for Si", "hse06_gap_eV": 6.46, "r2scan_rvv10_gap_without_spin_orbit_coupling_eV": 5.34, "spin_orbit_coupling_included": true, "bare_ionisation_energy_eV": 6.37, "bare_electron_affinity_eV": -0.09}, "film": {"formula": "BaMg2Sb2", "space_group": "P-3m1", "lattice_lengths_A": [4.776, 4.776, 8.149], "face": "(0001)", "cells_in_the_ending": 1, "outer_planes_before_relaxing": "Mg, Sb at 0.9 Å", "on_the_relaxed_bare_face": "each element's outermost atom lies at a depth of 0.0 Å for Mg, 0.6 Å for Sb and 2.9 Å for Ba", "note": "The lattice lengths are the unstrained crystal's, and the bare levels the strained film's.", "hse06_gap_eV": 1.17, "r2scan_rvv10_gap_without_spin_orbit_coupling_eV": 1.16, "spin_orbit_coupling_included": true, "bare_ionisation_energy_eV": 4.03, "bare_electron_affinity_eV": 2.87}, "fit": "4 cells of BaMg₂Sb₂(0001) on 3 of BaSiO₃(001), with [11-20] along [100], in 76.4 Å² and 150 atoms; the film is strained by +1.1% and −4.3% in the plane and +1.2% along its normal", "values": {"valence_offset_eV": 4.59, "conduction_offset_eV": -0.7, "work_of_separation_J_per_m2": 0.84, "shortest_distance_across_A": 1.95, "interface_dipole_eV": 2.26, "alignment": "straddling (type I), with the lower conduction edge in BaMg₂Sb₂ and the higher valence edge in BaMg₂Sb₂"}, "standard_errors": {}, "definitions": {"valence_offset_eV": "The film's valence edge less the substrate's.", "conduction_offset_eV": "The film's conduction edge less the substrate's.", "work_of_separation_J_per_m2": "The energy to part the interface into two relaxed slabs, with the film still strained.", "shortest_distance_across_A": "The shortest distance between an atom of the substrate and one of the film.", "interface_dipole_eV": "How far joining raises the film's levels against the substrate's, from where a common vacuum level puts them."}, "search": ["the learned potential PET-MAD, with D3's dispersion, relaxed 32 placings, and has a work of separation of 0.97 J/m² for this one", "BaSiO₃ ends, before relaxing and in one cell of its face, in O, Ba at 0.3 Å, SiO at 1.0 Å, O at 1.5 Å", "BaMg₂Sb₂ ends, before relaxing and in one cell of its face, in Mg, Sb at 0.9 Å"], "other_endings": [], "bonding": "shortest distance across 1.95 Å (Mg–O, the film's atom first); contacts within 1.17 times their covalent radii and 0.7 Å of both atoms' shortest: Mg–O 5.2 per nm² at 1.95–2.09 Å, Sb–Ba 5.2 per nm² at 3.38–4.02 Å", "structure": {"cell_A": [[4.569, 0.0, 0.0], [0.0, 16.73, 0.0], [0.0, 0.0, 56.0]], "symbols": "O Ba O Si O O Si O Ba O O Ba O Si O O Si O Ba O O Ba O Si O O Si O Ba O O Ba O Si O O Si O Ba O O Ba O Si O O Si O Ba O O Ba O Si O O Si O Ba O O Ba O Si O O Si O Ba O O Ba O Si O O Si O Ba O O Ba O Si O O Si O Ba O Mg Sb Ba Sb Mg Mg Sb Ba Sb Mg Mg Sb Ba Sb Mg Mg Sb Ba Sb Mg Mg Sb Ba Sb Mg Mg Sb Ba Sb Mg Mg Sb Ba Sb Mg Mg Sb Ba Sb Mg Mg Sb Ba Sb Mg Mg Sb Ba Sb Mg Mg Sb Ba Sb Mg Mg Sb Ba Sb Mg", "substrate_atoms": 90, "positions_from_the_learned_potential_A": [[3.47, 2.27, 7.44], [1.26, 3.79, 7.73], [3.47, 5.15, 8.22], [3.77, 1.13, 8.49], [0.84, 1.17, 8.87], [3.13, 1.52, 10.0], [1.5, 1.66, 10.32], [1.21, 3.23, 10.51], [3.54, 4.53, 11.18], [1.16, 0.66, 11.52], [3.41, 3.43, 13.56], [1.05, 1.76, 13.88], [3.4, 0.45, 14.47], [3.1, 4.47, 14.73], [1.48, 4.36, 15.1], [3.76, 4.01, 16.19], [0.81, 3.89, 16.56], [1.11, 2.34, 16.82], [3.34, 1.03, 17.41], [1.13, 4.94, 17.73], [3.49, 1.9, 19.93], [1.2, 3.65, 19.98], [3.33, 4.78, 20.89], [3.84, 1.1, 21.28], [0.84, 1.5, 21.69], [3.15, 1.76, 22.64], [1.6, 1.56, 23.16], [1.31, 2.92, 24.01], [3.67, 4.39, 23.8], [1.4, 0.18, 23.95], [3.47, 7.85, 7.44], [1.26, 9.37, 7.73], [3.47, 10.73, 8.22], [3.77, 6.7, 8.49], [0.84, 6.75, 8.87], [3.13, 7.09, 10.0], [1.5, 7.23, 10.32], [1.21, 8.8, 10.51], [3.54, 10.11, 11.18], [1.16, 6.24, 11.52], [3.41, 9.01, 13.56], [1.05, 7.33, 13.88], [3.4, 6.02, 14.47], [3.1, 10.05, 14.73], [1.48, 9.93, 15.1], [3.76, 9.58, 16.19], [0.81, 9.47, 16.56], [1.11, 7.92, 16.82], [3.34, 6.61, 17.41], [1.13, 10.51, 17.73], [3.21, 7.37, 19.91], [1.22, 9.23, 19.93], [3.48, 10.63, 20.37], [3.54, 6.36, 21.1], [0.58, 6.49, 21.46], [2.82, 6.75, 22.56], [1.25, 7.25, 22.77], [1.25, 8.83, 22.57], [3.6, 9.87, 23.39], [0.53, 6.75, 24.1], [3.47, 13.42, 7.44], [1.26, 14.95, 7.73], [3.47, 16.31, 8.22], [3.77, 12.28, 8.49], [0.84, 12.33, 8.87], [3.13, 12.67, 10.0], [1.5, 12.81, 10.32], [1.21, 14.38, 10.51], [3.54, 15.69, 11.18], [1.16, 11.82, 11.52], [3.41, 14.58, 13.56], [1.05, 12.91, 13.88], [3.4, 11.6, 14.47], [3.1, 15.62, 14.73], [1.48, 15.51, 15.1], [3.76, 15.16, 16.19], [0.81, 15.05, 16.56], [1.11, 13.49, 16.82], [3.34, 12.19, 17.41], [1.13, 16.09, 17.73], [3.62, 13.33, 19.84], [1.36, 14.94, 20.14], [3.65, 16.24, 21.23], [3.88, 12.11, 20.84], [0.92, 12.03, 21.26], [3.22, 12.41, 22.35], [1.6, 12.56, 22.68], [1.32, 14.12, 22.81], [3.69, 15.11, 23.78], [1.3, 11.57, 23.9], [4.05, 9.68, 48.56], [1.77, 11.12, 47.99], [1.77, 8.34, 45.66], [4.05, 9.77, 43.44], [1.77, 11.2, 42.54], [4.05, 9.73, 40.54], [1.77, 11.16, 39.64], [1.77, 8.38, 37.42], [4.05, 9.77, 35.19], [1.77, 11.2, 34.29], [4.05, 9.73, 32.29], [1.77, 11.16, 31.39], [1.76, 8.44, 29.07], [3.93, 9.88, 26.8], [1.49, 11.52, 25.88], [1.76, 13.86, 48.56], [4.05, 15.3, 47.99], [4.05, 12.52, 45.66], [1.77, 13.95, 43.44], [4.05, 15.39, 42.54], [1.77, 13.91, 40.54], [4.05, 15.34, 39.64], [4.05, 12.56, 37.42], [1.77, 13.95, 35.19], [4.05, 15.39, 34.29], [1.77, 13.91, 32.29], [4.05, 15.34, 31.39], [4.0, 12.62, 29.04], [1.71, 14.15, 26.88], [1.44, 16.7, 25.89], [4.05, 1.32, 48.56], [1.77, 2.76, 47.99], [1.77, 16.71, 45.66], [4.05, 1.41, 43.44], [1.77, 2.84, 42.54], [4.05, 1.37, 40.54], [1.77, 2.8, 39.64], [1.77, 0.01, 37.42], [4.05, 1.41, 35.19], [1.77, 2.84, 34.29], [4.05, 1.37, 32.29], [1.77, 2.8, 31.39], [1.73, 0.02, 29.28], [3.81, 1.49, 26.86], [1.5, 3.03, 26.07], [1.76, 5.5, 48.56], [4.05, 6.94, 47.99], [4.05, 4.16, 45.66], [1.77, 5.59, 43.44], [4.05, 7.02, 42.54], [1.77, 5.55, 40.54], [4.05, 6.98, 39.64], [4.05, 4.19, 37.42], [1.77, 5.59, 35.19], [4.05, 7.02, 34.29], [1.77, 5.55, 32.29], [4.05, 6.98, 31.39], [4.16, 4.25, 29.16], [2.06, 5.63, 26.92], [4.51, 7.14, 25.95]], "relaxed_positions_A": [[3.47, 2.27, 7.44], [1.26, 3.79, 7.73], [3.47, 5.15, 8.22], [3.77, 1.13, 8.49], [0.84, 1.17, 8.87], [3.13, 1.52, 10.0], [1.5, 1.66, 10.32], [1.21, 3.23, 10.51], [3.54, 4.53, 11.18], [1.16, 0.66, 11.52], [3.41, 3.43, 13.56], [1.05, 1.76, 13.88], [3.4, 0.45, 14.47], [3.1, 4.47, 14.73], [1.48, 4.36, 15.1], [3.76, 4.01, 16.19], [0.81, 3.89, 16.56], [1.11, 2.34, 16.82], [3.34, 1.03, 17.41], [1.13, 4.94, 17.73], [3.5, 1.89, 19.89], [1.18, 3.66, 20.02], [3.34, 4.81, 20.77], [3.84, 1.09, 21.25], [0.85, 1.47, 21.64], [3.15, 1.78, 22.59], [1.61, 1.55, 23.13], [1.31, 2.93, 23.95], [3.67, 4.39, 23.79], [1.41, 0.18, 23.92], [3.47, 7.85, 7.44], [1.26, 9.37, 7.73], [3.47, 10.73, 8.22], [3.77, 6.7, 8.49], [0.84, 6.75, 8.87], [3.13, 7.09, 10.0], [1.5, 7.23, 10.32], [1.21, 8.8, 10.51], [3.54, 10.11, 11.18], [1.16, 6.24, 11.52], [3.41, 9.01, 13.56], [1.05, 7.33, 13.88], [3.4, 6.02, 14.47], [3.1, 10.05, 14.73], [1.48, 9.93, 15.1], [3.76, 9.58, 16.19], [0.81, 9.47, 16.56], [1.11, 7.92, 16.82], [3.34, 6.61, 17.41], [1.13, 10.51, 17.73], [3.24, 7.43, 19.88], [1.21, 9.26, 19.95], [3.46, 10.68, 20.18], [3.55, 6.38, 21.05], [0.59, 6.49, 21.42], [2.83, 6.74, 22.51], [1.26, 7.23, 22.74], [1.25, 8.82, 22.55], [3.6, 9.86, 23.41], [0.54, 6.73, 24.07], [3.47, 13.42, 7.44], [1.26, 14.95, 7.73], [3.47, 16.31, 8.22], [3.77, 12.28, 8.49], [0.84, 12.33, 8.87], [3.13, 12.67, 10.0], [1.5, 12.81, 10.32], [1.21, 14.38, 10.51], [3.54, 15.69, 11.18], [1.16, 11.82, 11.52], [3.41, 14.58, 13.56], [1.05, 12.91, 13.88], [3.4, 11.6, 14.47], [3.1, 15.62, 14.73], [1.48, 15.51, 15.1], [3.76, 15.16, 16.19], [0.81, 15.05, 16.56], [1.11, 13.49, 16.82], [3.34, 12.19, 17.41], [1.13, 16.09, 17.73], [3.64, 13.38, 19.82], [1.37, 14.99, 20.22], [3.63, 16.24, 21.2], [3.87, 12.11, 20.78], [0.9, 11.98, 21.23], [3.2, 12.35, 22.29], [1.58, 12.52, 22.64], [1.31, 14.08, 22.77], [3.7, 15.06, 23.84], [1.3, 11.54, 23.88], [4.05, 9.69, 48.54], [1.76, 11.13, 47.96], [1.76, 8.35, 45.63], [4.05, 9.78, 43.42], [1.77, 11.21, 42.52], [4.05, 9.74, 40.51], [1.77, 11.17, 39.61], [1.77, 8.38, 37.39], [4.05, 9.78, 35.17], [1.77, 11.21, 34.27], [4.05, 9.74, 32.26], [1.77, 11.17, 31.36], [1.75, 8.46, 29.1], [3.91, 9.87, 26.78], [1.48, 11.53, 25.86], [1.76, 13.87, 48.54], [4.05, 15.31, 47.96], [4.05, 12.53, 45.63], [1.76, 13.96, 43.42], [4.05, 15.39, 42.52], [1.77, 13.92, 40.51], [4.05, 15.35, 39.61], [4.05, 12.56, 37.39], [1.76, 13.96, 35.17], [4.05, 15.39, 34.27], [1.77, 13.92, 32.26], [4.05, 15.35, 31.36], [3.98, 12.66, 28.99], [1.68, 14.16, 26.81], [1.43, 16.71, 25.86], [4.05, 1.32, 48.54], [1.76, 2.76, 47.96], [1.76, 16.71, 45.63], [4.05, 1.41, 43.42], [1.77, 2.84, 42.52], [4.05, 1.37, 40.51], [1.77, 2.8, 39.61], [1.77, 0.02, 37.39], [4.05, 1.41, 35.17], [1.77, 2.84, 34.27], [4.05, 1.37, 32.26], [1.77, 2.8, 31.36], [1.74, -0.0, 29.27], [3.8, 1.52, 26.82], [1.48, 3.03, 26.03], [1.76, 5.51, 48.54], [4.05, 6.95, 47.96], [4.05, 4.16, 45.63], [1.76, 5.59, 43.42], [4.05, 7.03, 42.52], [1.77, 5.55, 40.51], [4.05, 6.99, 39.61], [4.05, 4.2, 37.39], [1.76, 5.59, 35.17], [4.05, 7.03, 34.27], [1.77, 5.55, 32.26], [4.05, 6.99, 31.36], [4.16, 4.26, 29.18], [2.1, 5.64, 26.87], [4.53, 7.14, 25.94]], "largest_force_eV_per_A": 0.045}, "notes_on_the_results": {"warnings": ["The joined cell has rearranged, moving an atom of Mg in BaMg₂Sb₂ by 2.4 Å, and another search could end elsewhere."]}, "run_times": ["structure search with the learned potential PET-MAD and D3 (150 atoms): 487 s on 16 vCPUs (AMD EPYC).", "r²SCAN+rVV10 potentials and edges of a bulk crystal in our DFT code, 2 runs (5 to 20 atoms): 6 to 14 s each on 16 vCPUs (AMD EPYC).", "HSE06 band edges of a bulk crystal in our DFT code, 2 runs (5 to 20 atoms): 8 to 12 s each on 16 vCPUs (AMD EPYC).", "r²SCAN+rVV10 relaxation of a slab in our DFT code (150 atoms): 1,912 s on 16 vCPUs (Intel Xeon).", "r²SCAN+rVV10 single point of a slab in our DFT code, 3 runs (60 to 150 atoms): 65 to 266 s each on 16 vCPUs (AMD EPYC, Intel Xeon).", "r²SCAN+rVV10 relaxation of a slab in our DFT code, 2 runs (60 to 90 atoms): 101 to 129 s each on 16 vCPUs (AMD EPYC, Intel Xeon)."]}